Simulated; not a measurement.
{"material": "perovskite BaTiO₃ with 1 La for Ba and 1 Al for Ti in 8 formula units, with its cations in a quasi-random order, stress-free", "wanted": "its energy against competing phases", "series": ["perovskite ATiO₃ with 1 La for A and 1 Al for Ti in 8 formula units, with its cations in a quasi-random order, stress-free: A changes", "perovskite BaTiO₃ with n times 1 La for Ba and 1 Al for Ti, with its cations in a quasi-random order, stress-free: the share changes", "perovskite BaTiO₃ with 1 M for Ba and 1 Al for Ti in 8 formula units, with its cations in a quasi-random order, stress-free: M changes", "perovskite BaTiO₃ with 1 La for Ba and 1 M for Ti in 8 formula units, with its cations in a quasi-random order, stress-free: M changes", "perovskite BaTiO₃ with 1 La for Ba in 8 formula units, made neutral, with its cations in a quasi-random order, stress-free: what makes it neutral changes"], "method": "Plane-wave PAW DFT in VASP 6.6.1 (a patched build, r10), at 0 K and without spin, in a neutral periodic cell, Ba₇LaTi₇AlO₂₄. It has a cutoff of 600 eV, mostly the GW potentials, a correction for Pulay stress, and 8 k-points, moved a quarter of a step off Γ. Its cations' order is the one in that cell whose pair correlations are nearest to a random alloy's. The learned potential PET-MAD searched for distortions from 34 shaken starts, and PBEsol relaxed its lowest 3 minima and went on from the lowest. Each functional relaxed the atoms and the lattice itself, and went on downhill wherever a vibration at Γ was unstable, alone or with a strain, whose stiffness was taken from the learned potential. So only distortions with this cell's period were tried. Each other phase has its own search and relaxations, in a cell and on a k-mesh of its own. HSE06's energies are for the r²SCAN+rVV10 structures, as PBEsol's on a fine k-mesh plus the hybrid's change from it on a coarse one.", "definitions": "A formula unit is that of the undoped host, BaTiO₃, with its share of any added or missing atoms. Energies have no zero-point or thermal part, and no surfaces. A cell's framework is the bonds of the cations on Ti's sites, up to 1.3 times each one's mean length. The cell counts as its phase while it keeps most of the ideal framework's bonds, gains few others, and keeps roughly its shape, so it may be tilted, distorted, or rebuilt around a dopant. Coordinations are Hoppe's effective ones. Other compounds of these elements, which weren't tried, may lie lower.", "known_errors": ["These energies have no check against measurements for such oxides.", "In four cases, finer k-meshes moved these energies by up to 1.5 meV per formula unit (6% of that difference), and HSE06's by up to 4 meV (1% of that one).", "A doped cell is one arrangement, and not an average over them. So the arrangement, and the cell's shape, can decide the sign of a change, and of a trend with the share.", "The learned potential slightly favours polar forms. Of the first 135 cells that were searched again from another seed, two ended lower, by 1 and 4 meV per formula unit. "], "a_formula_unit_could_split_into": {"perovskite BaTiO₃": 0.875, "perovskite LaAlO₃": 0.125}, "its energy over the compounds into which it could split, in meV per formula unit": {"r²SCAN+rVV10": 88.1, "PBEsol": 75.0, "LDA": 68.2, "HSE06": 92.5, "methods_agree_on_the_sign": "yes"}, "each_phase_in_r²SCAN+rVV10": {"perovskite": {"space_group": "R3m", "a_b_c_A": [3.97, 3.97, 3.97], "volume_per_formula_unit_A3": 62.58, "mean_bond_A_and_coordination": {"Ba": [2.815, 11.9], "La": [2.701, 11.0], "Ti": [1.966, 5.6], "Al": [1.983, 6.0]}, "framework's_bonds": {"ideal": 48, "lost": 0, "new": 0}, "largest_shift_from_an_ideal_site_A": 0.22, "HSE06_gap_eV": 3.6}, "perovskite BaTiO₃": {"space_group": "R3m", "a_b_c_A": [4.005, 4.005, 4.007], "volume_per_formula_unit_A3": 64.27, "mean_bond_A_and_coordination": {"Ba": [2.829, 11.9], "Ti": [1.952, 5.1]}, "framework's_bonds": {"ideal": 24, "lost": 0, "new": 0}, "largest_shift_from_an_ideal_site_A": 0.19, "HSE06_gap_eV": 3.87}, "perovskite LaAlO₃": {"space_group": "Imma", "a_b_c_A": [3.784, 3.775, 3.784], "volume_per_formula_unit_A3": 54.04, "mean_bond_A_and_coordination": {"La": [2.65, 11.4], "Al": [1.896, 6.0]}, "framework's_bonds": {"ideal": 24, "lost": 0, "new": 0}, "largest_shift_from_an_ideal_site_A": 0.18, "HSE06_gap_eV": 5.15}}, "run_times": ["a search with the learned potential PET-MAD, 3 runs (20 to 40 atoms): 81 to 274 s each on 16 vCPUs (AMD EPYC).", "PBEsol relaxation in VASP, 4 runs (40 atoms): 167 to 534 s each on 32 vCPUs (AMD EPYC, Intel Xeon).", "PBEsol forces on displaced atoms in VASP, 3 runs (40 atoms): 1,351 to 2,402 s each on 32 vCPUs (AMD EPYC, Intel Xeon).", "r²SCAN+rVV10 relaxation in VASP, 2 runs (40 atoms): 1,099 to 1,650 s each on 32 vCPUs (AMD EPYC).", "PBEsol permittivity and Born charges by perturbation theory in VASP, 2 runs (40 atoms): 2,483 to 3,445 s each on 32 vCPUs (Intel Xeon).", "r²SCAN+rVV10 forces on displaced atoms in VASP, 2 runs (40 atoms): 1,068 to 1,238 s each on 32 vCPUs (AMD EPYC).", "r²SCAN+rVV10 relaxation under constant forces in VASP, 7 runs (40 atoms): 1,035 to 2,191 s each on 32 vCPUs (AMD EPYC, Intel Xeon).", "r²SCAN+rVV10 levels on a fine mesh in VASP (40 atoms): 1,013 s on 32 vCPUs (AMD EPYC).", "PBEsol relaxation under constant forces in VASP, 3 runs (40 atoms): 284 to 1,230 s each on 32 vCPUs (AMD EPYC).", "PBEsol levels on a fine mesh in VASP, 2 runs (40 atoms): 682 to 755 s each on 32 vCPUs (AMD EPYC).", "LDA relaxation in VASP (40 atoms): 617 s on 32 vCPUs (AMD EPYC).", "LDA forces on displaced atoms in VASP, 2 runs (40 atoms): 719 to 1,290 s each on 32 vCPUs (Intel Xeon).", "LDA permittivity and Born charges by perturbation theory in VASP (40 atoms): 2,325 s on 32 vCPUs (Intel Xeon).", "LDA relaxation under constant forces in VASP, 2 runs (40 atoms): 343 to 620 s each on 32 vCPUs (Intel Xeon).", "LDA levels on a fine mesh in VASP (40 atoms): 548 s on 32 vCPUs (Intel Xeon).", "HSE06 single point in VASP, 3 runs (20 to 40 atoms): 255 to 1,107 s each on 32 vCPUs (AMD EPYC).", "dielectric-dependent hybrid single point in VASP (40 atoms): 788 s on 32 vCPUs (Intel Xeon).", "PBEsol relaxation in VASP, 8 runs (20 atoms): 97 to 380 s each on 16 vCPUs (AMD EPYC, Intel Xeon).", "PBEsol forces on displaced atoms in VASP, 4 runs (20 atoms): 767 to 889 s each on 16 vCPUs (AMD EPYC, Intel Xeon).", "r²SCAN+rVV10 relaxation in VASP, 2 runs (20 atoms): 628 to 671 s each on 16 vCPUs (AMD EPYC).", "PBEsol permittivity and Born charges by perturbation theory in VASP, 2 runs (20 atoms): 805 to 1,120 s each on 16 vCPUs (AMD EPYC, Intel Xeon).", "r²SCAN+rVV10 forces on displaced atoms in VASP, 4 runs (20 atoms): 537 to 859 s each on 16 vCPUs (AMD EPYC).", "LDA relaxation in VASP, 2 runs (20 atoms): 174 to 229 s each on 16 vCPUs (AMD EPYC, Intel Xeon).", "LDA forces on displaced atoms in VASP, 2 runs (20 atoms): 360 to 547 s each on 16 vCPUs (AMD EPYC).", "PBEsol levels on a fine mesh in VASP, 2 runs (20 atoms): 130 to 291 s each on 16 vCPUs (AMD EPYC)."]}